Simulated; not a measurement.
{"what": "One Ar atom of 50 eV hits bare Si(100), with buckled dimers (p(2×2)), at 75° from the normal, as an ion from a plasma would", "aimed_at": "point 2 of an evenly scattered sequence, travelling at 36° from the x axis", "series": "Other records change one of the energy, the projectile, the angle, the aim and the surface.", "method": "Born–Oppenheimer dynamics on r²SCAN forces from plane-wave PAW DFT in VASP, at a cutoff of 400 eV, with the PAW files Si_GW, H_GW and Ar_GW, the Γ point, Gaussian smearing of 0.08 eV and no dipole correction. Our script moved the atoms by velocity Verlet, with a varying time step. The slab was relaxed in r²SCAN, to forces of 0.04 eV/Å, and starts at rest, with no thermal or zero-point motion. The Ar arrives as a neutral atom with 50 eV far from the surface, and stands for an ion that has been neutralised on its way in. The atoms at the slab's back are on weak springs, with friction and a mass of at least 16 daltons, so that they take up the shock as a deep solid would. Atoms over 6.1 Å to the side of the first contact have a weaker friction, which takes up what would have spread sideways, unless the projectile has touched them or they're off their sites. Spin-polarised states are tried as atoms come loose. They're also tried every 70 steps while a bond is broken. From 189 fs on, up to 32 more trials come every four steps while a recoil of B, C, N, O, S, Se, Mo or W that has been torn from its bonds has no moment, or has come back with a high spin (when a lower one is tried), and up to 20 of them every ten steps while a bond is broken and there's no spin. A torn recoil counts as loose. If a trial's state is lower, and the atom or group that gains the moment is loose, that gets the difference back as motion, having been pulled back by too high a state. Otherwise the difference is lost. Whatever comes clear of the slab is taken out of the cell, and its energy is corrected for the rest of its way by calculating it and the slab apart. The run ends 60 fs after the last atom had 1 eV or was on its way out, or at a limit of time or steps. It goes on for up to 510 fs after the hardest collision while a halogen, or a projectile heavier than He, is driven in and most of the energy is potential, since it may then rebound. This one first stopped at 189 fs, and was continued in case a displaced atom had been slow only at its turning point. If a bond has changed, an atom other than H is over 2 Å from its place, or the slab has gained or lost an atom, it's then relaxed with its back held, which is a sudden quench.", "surface": "The slab was cut from the bulk crystal, with 7 atomic layers and an H-capped back. The lowest 2 layers and their H are held. The p(2×2) buckling stands in for the real face's closely related c(4×2). For this impact it was repeated sideways, to 2 times the area and thickened by 2.7 Å of its crystal. The cell is Si₁₄₄H₃₂, over 236 Å², and 11.9 Å thick. Here only 64 atoms count as its back, and the rest are free.", "known_errors": "This is one trajectory, and no yield or mean. The first collision changes smoothly with the aim and the energy, but what leaves and what damage stays can change wholly with a shift of a few tenths of an Å, as a real surface's vibrations would bring. The surface is undamaged, where one under a plasma is soon disordered. The electrons stay in their ground state, so an ion's neutralisation energy and any heating of the electrons are left out. The usual cells' sizes and frictions were tested with the learned potential NEP89 and a ZBL repulsion, on 780 impacts of Ar at 25 to 75 eV on 13 surfaces, against cells of about 800 to 1,500 atoms, which for the amorphous ones were wider but no deeper. The projectile's fate was the same in 97%, and the energy that it kept differed by a mean 0.4% of the impact's. Where either cell lost an atom off its top, both lost as many in about 70%. The counts of broken bonds differed by 28% of their mean. This sort of impact hasn't been checked against measurements.", "depths": "Depths count down from the host's top, which is the highest atom of its own elements in the slab at rest, outside any loose molecule, and are negative above that. Bonds are judged by distance.", "first_atoms_near_the_line_of_flight_in_r²SCAN": [{"atom": "Si", "depth_Å": 0.01, "off_the_line_by_Å": 0.9, "bonded_to": "3 Si", "its_shortest_bond_Å": 2.32}, {"atom": "Si", "depth_Å": 0.71, "off_the_line_by_Å": 1.96, "bonded_to": "3 Si", "its_shortest_bond_Å": 2.32}, {"atom": "Si", "depth_Å": 0.71, "off_the_line_by_Å": 0.95, "bonded_to": "3 Si", "its_shortest_bond_Å": 2.32}, {"atom": "Si", "depth_Å": 0.0, "off_the_line_by_Å": 1.37, "bonded_to": "3 Si", "its_shortest_bond_Å": 2.32}], "outcome_in_r²SCAN": "The Ar is reflected, and keeps 38.34 eV (76.7% of its energy). Nothing else leaves within 573 fs. Once relaxed, the slab's remaining atoms are within 0.9 Å of their places, and no bond between them is broken or new.", "the_trajectory_in_r²SCAN": {"fs": 573, "steps": 283, "the_projectile's_greatest_depth_Å": -1.25, "its_closest_approaches_Å": {"Si": 1.58}, "what_came_clear": [{"what": "Ar", "through": "the top", "clear_after_fs": 116, "kinetic_energy_far_away_eV": 38.34, "degrees_from_the_normal": 71, "turned_by_degrees": 34, "cost_of_the_rest_of_its_way_when_taken_out_eV": 0.02}], "greatest_kinetic_energy_of_one_of_the_slab's_atoms_eV": {"Si": {"in_the_trajectory": 7.87, "from_a_head-on_collision_of_two_free_atoms": 48.48}}, "where_the_energy_is_at_the_end_eV": {"the_motion_of_all_that_left": 38.34, "the_motion_of_all_that_stayed": 1.97, "potential_energy": 2.55, "taken_up_by_friction": 7.56, "lost_by_the_total's_error": -0.43}, "some_steps": {"columns": ["fs", "the projectile's depth, Å", "its kinetic energy, eV", "its nearest atom, Å", "the slab's kinetic energy, eV", "the potential energy, eV"], "rows": [[0.8, -3.21, 50.0, "Si 3.81", 0.0, 0.0], [5.0, -3.04, 49.94, "Si 3.38", 0.0, 0.07], [9.2, -2.87, 49.77, "Si 3.02", 0.0, 0.26], [13.4, -2.71, 49.54, "Si 2.78", 0.01, 0.52], [17.6, -2.55, 49.43, "Si 2.70", 0.04, 0.63], [21.8, -2.4, 49.56, "Si 2.78", 0.07, 0.48], [26.0, -2.25, 49.8, "Si 3.01", 0.09, 0.25], [30.2, -2.11, 49.89, "Si 3.17", 0.08, 0.16], [51.2, -1.44, 48.61, "Si 2.51", 0.12, 1.51], [61.8, -1.25, 37.75, "Si 1.58", 3.04, 9.5], [69.6, -1.4, 37.46, "Si 2.18", 8.27, 4.51], [88.8, -2.05, 37.61, "Si 2.60", 8.38, 3.85], [112.8, -3.07, 38.36, "Si 3.89", 4.51, 6.71], [153.3, null, null, null, 2.6, 8.21], [573.3, null, null, null, 1.98, 2.55]]}}, "the_hardest_collision": {"about": "The step with the greatest force on the projectile, before anything had left. Its potential energy counts from the slab at rest and the projectile far away, and is a single point in each method on r²SCAN's structures. ", "fs": 61.8, "depth_Å": -1.25, "nearest_atom": "Si", "distance_Å": 1.58, "r²SCAN_force_eV_per_Å": 29.6, "the_projectile's_kinetic_energy_eV": 37.75, "potential_energy_eV": {"r²SCAN": 9.5, "r²SCAN+rVV10": 9.36, "PBEsol": 8.88, "RPBE": 9.97}, "the_methods'_spread": "1.09 eV, which is 2% of the impact's energy"}, "afterwards": {"about": "The slab was relaxed in r²SCAN to forces of 0.04 eV/Å, which can leave a few tenths of an eV of strain. The lasting energy is that of this slab, and of each atom or group that was taken out, relaxed and at rest, over the untouched slab's and the free projectile's. The other methods' are single points on r²SCAN's structures. One k-point couples the damage to its periodic images, so each method's value includes +0.23 eV, by which a shifted 2×2 mesh changes r²SCAN's on the same structures.", "lasting_energy_eV (negative is downhill)": {"r²SCAN": 0.21, "r²SCAN+rVV10": 0.18, "PBEsol": 0.08, "RPBE": 0.36}, "methods_on_its_sign": "too near zero to tell"}, "starting_structure": {"about": "36 atoms at and beneath the first contact, relaxed in r²SCAN. All places are in Cartesian Å, with x and y from the aim, and z from the host's top. The line of flight crosses x = y = 0 at z = 1.99.", "cell": [[10.872, 10.872, 0.0], [-10.872, 10.872, 0.0], [0.0, 0.0, 25.9]], "r²SCAN_gap_on_these_k-points_eV": 0.43, "atoms": ["Si 2.77 -1.06 0.00", "Si -2.66 -6.50 0.00", "Si -2.66 4.38 0.00", "Si -8.10 -1.06 0.00", "Si -1.76 -1.96 -0.01", "Si -0.20 -3.52 -0.70", "Si -4.22 -4.94 -0.71", "Si -5.63 1.91 -0.71", "Si 1.21 0.50 -0.71", "Si -1.00 -5.59 -1.43", "Si -6.43 -0.15 -1.43", "Si 4.44 -0.15 -1.43", "Si -1.00 5.29 -1.43", "Si 1.86 -2.72 -1.43", "Si -3.57 2.72 -1.44", "Si -0.84 -0.31 -1.45", "Si -3.41 -2.88 -1.45", "Si 2.03 2.56 -1.45", "Si -6.28 -5.75 -1.45", "Si 0.51 3.92 -2.67", "Si 3.23 -4.23 -2.67", "Si 0.51 -6.95 -2.67", "Si -2.21 1.21 -2.68", "Si -4.92 -1.51 -2.67", "Si 0.52 -1.52 -2.98", "Si -2.20 -4.24 -2.98", "Si 3.24 1.20 -2.98", "Si -3.59 -0.13 -4.08", "Si -0.82 2.54 -4.08", "Si -6.26 -2.90 -4.08", "Si -0.86 -2.85 -4.31", "Si 1.90 -0.18 -4.31", "Si -3.54 -5.61 -4.31", "Si -2.26 -1.46 -5.55", "Si 0.50 1.22 -5.55", "Si 0.53 -4.25 -5.55"]}, "run_times": ["r²SCAN relaxation in VASP (176 atoms): 1,310 s on 32 vCPUs (Intel Xeon).", "single points of a free atom or molecule in VASP, in several spin states (r²SCAN) (1 atoms): 32 s on 16 vCPUs (AMD EPYC).", "a leg of a r²SCAN trajectory in VASP, 5 runs (177 atoms): 1,949 to 7,408 s each on 32 vCPUs (AMD EPYC, Intel Xeon).", "r²SCAN relaxation in VASP, after an impact, 2 runs (176 atoms): 769 to 1,384 s each on 32 vCPUs (AMD EPYC, Intel Xeon).", "single points in VASP (r²SCAN, r²SCAN+rVV10, PBEsol, RPBE), 3 runs (176 to 177 atoms): 286 to 1,089 s each on 32 vCPUs (AMD EPYC).", "single points of a free atom or molecule in VASP, in several spin states (r²SCAN, r²SCAN+rVV10, PBEsol, RPBE) (1 atoms): 54 s on 16 vCPUs (AMD EPYC).", "single point in VASP (r²SCAN), 2 runs (176 atoms): 397 to 540 s each on 32 vCPUs (Intel Xeon).", "r²SCAN single point in VASP, with Bader's charges by critic2 (176 atoms): 283 s on 32 vCPUs (AMD EPYC)."]}